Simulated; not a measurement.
{"material": "P4mm BaTiO₃(110) on Pnma LaInO₃(100)", "family": "junctions of semiconductors and insulators", "design": {"substrate": "LaInO3", "film": "BaTiO3", "fit": 1}, "method": "One abrupt interface between two stoichiometric slabs in vacuum, at 0 K, with the film strained to the substrate. Indices are on the axes of each space group's standard setting. Each crystal was relaxed beforehand in r²SCAN+rVV10 in VASP. The learned potential PET-MAD ranked its faces and endings, and with D3 chose the arrangement, and but for magnetic metals and some other magnets set the film's thinning and inner displacements and each slab's far face, which DFT holds as they are. r²SCAN+rVV10 in our DFT code (PAW, 480 eV, dipole correction) relaxed up to 6 Å on each side of the interface, and the same atoms of each slab alone, for up to three pairs of endings. The values are those of the pair with the highest work of separation less the cost of its two cuts, which is the potential's less what the bare slabs gain in DFT. Band edges are those of the unstrained bulk crystals in HSE06, plus any spin–orbit shift from r²SCAN in VASP, lined up by the atoms' potentials in each slab's middle, and followed to the interface along any field there.", "check_against_measurements": {"summary": "The valence offsets were compared with published measurements on 103 pairs, whatever face was measured, and the conduction offsets on 40, many of them derived from measured gaps. They were 0.91 and 0.93 eV off (root mean square). Half of the valence offsets were within 0.38 eV, but 19 missed by over 1 eV, and the worst by 3.9 eV. Sorted afterwards, those with a face that is said to be made neutral by a partly filled plane, or with a warning of a field, did no better than predicting no change, and those with a gap of over 6 eV were about 1.2 eV off. The work and the dipole are unchecked. About a fifth of the library was added after this comparison: most of its magnets, ordered alloys and semimetals, every crystal of over 24 atoms, and those with Pr, Nd or a noble gas.", "properties": {"valence offset": {"bar": "missed, with a mean error in a change of 0.92 eV, against a bar of 0.35 and 1.76 for predicting no change", "least_change_taken_as_resolved": "0.95 eV"}, "conduction offset": {"bar": "missed, with a mean error in a change of 0.70 eV, against a bar of 0.35 and 1.42 for predicting no change", "least_change_taken_as_resolved": "0.95 eV"}}}, "warnings": ["Nothing tests how far the two crystals would react in time, or whether this interface could be grown. Other faces, endings or oxygen contents can give very different values."], "caution": "Some of these results are doubtful; see the notes after them.", "substrate": {"formula": "LaInO3", "space_group": "Pnma", "lattice_lengths_A": [5.941, 8.227, 5.723], "face": "(100)", "cells_in_the_ending": 1, "outer_planes_before_relaxing": "O₂, LaO at 0.9 Å, In₂O at 1.3 Å, La at 1.5 Å", "on_the_relaxed_bare_face": "each element's outermost atom lies at a depth of 0.0 Å for O, 0.7 Å for La and 0.9 Å for In", "hse06_gap_eV": 4.35, "r2scan_rvv10_gap_without_spin_orbit_coupling_eV": 3.51, "spin_orbit_coupling_included": true, "bare_ionisation_energy_eV": 6.87, "bare_electron_affinity_eV": 2.52}, "film": {"formula": "BaTiO3", "space_group": "P4mm", "lattice_lengths_A": [3.976, 3.976, 4.038], "face": "(110)", "cells_in_the_ending": 1, "outer_planes_before_relaxing": "O, BaTiO at 1.4 Å, O₂ at 2.8 Å (the cut goes through a plane of O₂, and leaves it partly filled, with O)", "on_the_relaxed_bare_face": "each element's outermost atom lies at a depth of 0.0 Å for O, 1.0 Å for Ba and 1.2 Å for Ti", "note": "The lattice lengths are the unstrained crystal's, and the bare levels the strained film's.", "hse06_gap_eV": 3.28, "r2scan_rvv10_gap_without_spin_orbit_coupling_eV": 2.21, "spin_orbit_coupling_included": true, "bare_ionisation_energy_eV": 6.9, "bare_electron_affinity_eV": 3.62}, "fit": "2 cells of BaTiO₃(110) on 1 of LaInO₃(100), with [1-10] along [001], in 47.1 Å² and 140 atoms; the film is strained by +1.9% and +1.8% in the plane and +0.0% along its normal", "values": {"valence_offset_eV": 0.06, "conduction_offset_eV": -1.01, "work_of_separation_J_per_m2": 2.59, "shortest_distance_across_A": 1.91, "interface_dipole_eV": 0.09, "alignment": "between types I and II, as the two valence edges are nearly level"}, "standard_errors": {}, "definitions": {"valence_offset_eV": "The film's valence edge less the substrate's.", "conduction_offset_eV": "The film's conduction edge less the substrate's.", "work_of_separation_J_per_m2": "The energy to part the interface into two relaxed slabs, with the film still strained.", "shortest_distance_across_A": "The shortest distance between an atom of the substrate and one of the film.", "interface_dipole_eV": "How far joining raises the film's levels against the substrate's, from where a common vacuum level puts them."}, "search": ["the learned potential PET-MAD, with D3's dispersion, relaxed 32 placings, and has a work of separation of 2.60 J/m² for this one", "LaInO₃ ends, before relaxing and in one cell of its face, in O₂, LaO at 0.9 Å, In₂O at 1.3 Å, La at 1.5 Å", "BaTiO₃ ends, before relaxing and in one cell of its face, in O, BaTiO at 1.4 Å, O₂ at 2.8 Å (the cut goes through a plane of O₂, and leaves it partly filled, with O)"], "other_endings": [], "bonding": "shortest distance across 1.91 Å (Ti–O, the film's atom first); contacts within 1.17 times their covalent radii and 0.7 Å of both atoms' shortest: Ti–O 4.2 per nm² at 1.91–1.92 Å, O–In 4.2 per nm² at 2.16–2.18 Å, O–La 12.7 per nm² at 2.55–2.98 Å, Ba–O 4.2 per nm² at 2.81–3.08 Å", "structure": {"cell_A": [[5.723, 0.0, 0.0], [0.0, 8.227, 0.0], [0.0, 0.0, 53.76]], "symbols": "O O La O In In O La O O O O La O In In O La O O O O La O In In O La O O O O La O In In O La O O O O La O In In O La O O O O La O In In O La O O O O La O In In O La O O O Ba Ti O O O Ba Ti O O O Ba Ti O O O Ba Ti O O O Ba Ti O O O Ba Ti O O O Ba Ti O O O Ba Ti O O O Ba Ti O O O Ba Ti O O O Ba Ti O O O Ba Ti O O O Ba Ti O O O Ba Ti O O", "substrate_atoms": 70, "positions_from_the_learned_potential_A": [[3.78, 3.97, 7.15], [3.78, 0.14, 7.15], [3.01, 6.17, 7.81], [0.65, 2.06, 7.74], [5.64, 0.11, 8.09], [5.64, 4.0, 8.09], [5.31, 6.17, 8.18], [2.93, 2.06, 8.21], [1.69, 4.6, 9.15], [1.69, 7.74, 9.16], [4.66, 3.68, 9.94], [4.66, 0.43, 9.94], [0.12, 6.17, 10.64], [2.22, 2.06, 10.67], [2.84, 0.02, 10.97], [2.84, 4.09, 10.97], [3.46, 6.17, 11.14], [5.64, 2.06, 11.35], [1.12, 4.61, 12.17], [1.12, 7.73, 12.17], [3.98, 3.62, 12.79], [3.98, 0.5, 12.79], [2.77, 6.17, 13.65], [0.65, 2.06, 13.7], [0.0, 0.0, 13.97], [0.0, 4.11, 13.97], [5.07, 6.17, 14.24], [2.95, 2.06, 14.28], [1.74, 4.61, 15.14], [1.74, 7.73, 15.14], [4.6, 3.62, 15.76], [4.6, 0.5, 15.76], [0.09, 6.17, 16.62], [2.21, 2.06, 16.67], [2.86, 0.0, 16.94], [2.86, 4.11, 16.94], [3.52, 6.17, 17.21], [5.63, 2.06, 17.25], [1.12, 4.61, 18.12], [1.12, 7.73, 18.12], [3.98, 3.62, 18.73], [3.98, 0.5, 18.73], [2.77, 6.17, 19.59], [0.65, 2.06, 19.64], [0.0, 0.0, 19.91], [0.0, 4.11, 19.91], [5.07, 6.17, 20.18], [2.95, 2.06, 20.22], [1.74, 4.61, 21.09], [1.74, 7.73, 21.09], [4.6, 3.62, 21.66], [4.61, 0.49, 21.67], [0.09, 6.17, 22.6], [2.21, 2.06, 22.6], [2.87, 8.21, 22.85], [2.87, 4.13, 22.85], [3.52, 6.17, 23.19], [5.62, 2.06, 23.18], [1.18, 4.6, 24.07], [1.19, 7.73, 24.08], [4.03, 3.57, 24.55], [4.02, 0.53, 24.56], [2.82, 6.19, 25.66], [0.56, 2.06, 25.66], [5.7, 8.2, 25.77], [5.69, 4.14, 25.77], [5.13, 6.17, 25.86], [2.92, 2.07, 26.05], [4.26, 3.83, 27.36], [4.31, 0.22, 27.37], [1.47, 8.2, 46.61], [0.04, 6.21, 45.6], [2.66, 0.1, 45.36], [3.01, 1.98, 45.42], [4.49, 8.18, 44.17], [1.54, 8.21, 43.95], [2.87, 6.22, 42.63], [5.64, 0.13, 42.69], [0.04, 1.96, 42.69], [1.52, 8.2, 41.24], [4.38, 8.2, 41.28], [5.71, 6.22, 39.85], [2.77, 0.12, 39.86], [2.92, 1.96, 39.86], [4.38, 8.2, 38.43], [1.51, 8.2, 38.47], [2.85, 6.22, 37.04], [5.63, 0.12, 37.04], [0.06, 1.96, 37.05], [1.52, 8.2, 35.62], [4.38, 8.2, 35.66], [5.71, 6.22, 34.23], [2.77, 0.12, 34.23], [2.92, 1.96, 34.24], [4.38, 8.2, 32.82], [1.51, 8.2, 32.84], [2.85, 6.23, 31.44], [5.65, 0.11, 31.44], [0.06, 1.95, 31.42], [1.46, 8.14, 29.98], [4.32, 8.22, 30.07], [0.03, 6.22, 28.62], [2.87, 0.08, 28.63], [2.72, 1.94, 28.59], [1.7, 7.97, 27.09], [1.47, 4.09, 46.61], [0.04, 2.1, 45.6], [2.66, 4.21, 45.36], [3.01, 6.09, 45.42], [4.49, 4.07, 44.17], [1.54, 4.1, 43.95], [2.87, 2.11, 42.63], [5.64, 4.24, 42.69], [0.04, 6.08, 42.69], [1.52, 4.09, 41.24], [4.38, 4.09, 41.28], [5.71, 2.11, 39.85], [2.77, 4.24, 39.86], [2.92, 6.08, 39.86], [4.38, 4.09, 38.43], [1.51, 4.09, 38.47], [2.85, 2.11, 37.04], [5.63, 4.24, 37.04], [0.06, 6.08, 37.05], [1.52, 4.09, 35.62], [4.38, 4.09, 35.66], [5.71, 2.11, 34.23], [2.77, 4.24, 34.23], [2.92, 6.08, 34.24], [4.38, 4.08, 32.81], [1.51, 4.09, 32.83], [2.85, 2.11, 31.42], [5.65, 4.25, 31.44], [0.02, 6.08, 31.43], [1.5, 4.14, 29.96], [4.35, 4.07, 30.07], [0.02, 2.1, 28.7], [2.88, 4.29, 28.62], [3.04, 6.11, 28.6], [1.68, 4.32, 27.09]], "relaxed_positions_A": [[3.78, 3.97, 7.15], [3.78, 0.14, 7.15], [3.01, 6.17, 7.81], [0.65, 2.06, 7.74], [5.64, 0.11, 8.09], [5.64, 4.0, 8.09], [5.31, 6.17, 8.18], [2.93, 2.06, 8.21], [1.69, 4.6, 9.15], [1.69, 7.74, 9.16], [4.66, 3.68, 9.94], [4.66, 0.43, 9.94], [0.12, 6.17, 10.64], [2.22, 2.06, 10.67], [2.84, 0.02, 10.97], [2.84, 4.09, 10.97], [3.46, 6.17, 11.14], [5.64, 2.06, 11.35], [1.12, 4.61, 12.17], [1.12, 7.73, 12.17], [3.98, 3.62, 12.79], [3.98, 0.5, 12.79], [2.77, 6.17, 13.65], [0.65, 2.06, 13.7], [0.0, 0.0, 13.97], [0.0, 4.11, 13.97], [5.07, 6.17, 14.24], [2.95, 2.06, 14.28], [1.74, 4.61, 15.14], [1.74, 7.73, 15.14], [4.6, 3.62, 15.76], [4.6, 0.5, 15.76], [0.09, 6.17, 16.62], [2.21, 2.06, 16.67], [2.86, 0.0, 16.94], [2.86, 4.11, 16.94], [3.52, 6.17, 17.21], [5.63, 2.06, 17.25], [1.12, 4.61, 18.12], [1.12, 7.73, 18.12], [3.98, 3.62, 18.73], [3.98, 0.5, 18.73], [2.77, 6.17, 19.59], [0.65, 2.06, 19.64], [0.0, 0.0, 19.91], [0.0, 4.11, 19.91], [5.07, 6.17, 20.18], [2.95, 2.06, 20.22], [1.74, 4.61, 21.09], [1.74, 7.73, 21.09], [4.61, 3.63, 21.68], [4.61, 0.49, 21.68], [0.09, 6.17, 22.6], [2.21, 2.06, 22.62], [2.87, 8.21, 22.85], [2.87, 4.13, 22.85], [3.52, 6.17, 23.2], [5.62, 2.06, 23.17], [1.18, 4.6, 24.08], [1.19, 7.73, 24.08], [4.03, 3.58, 24.56], [4.02, 0.53, 24.57], [2.82, 6.19, 25.64], [0.54, 2.05, 25.66], [5.7, 8.2, 25.78], [5.69, 4.14, 25.78], [5.13, 6.16, 25.88], [2.91, 2.07, 26.05], [4.26, 3.82, 27.37], [4.31, 0.22, 27.37], [1.49, 8.2, 46.61], [0.06, 6.21, 45.6], [2.68, 0.1, 45.35], [3.02, 1.98, 45.42], [4.51, 8.18, 44.16], [1.55, 8.21, 43.94], [2.89, 6.22, 42.62], [5.65, 0.13, 42.69], [0.05, 1.96, 42.69], [1.53, 8.2, 41.24], [4.39, 8.2, 41.28], [5.72, 6.22, 39.85], [2.78, 0.12, 39.85], [2.94, 1.96, 39.85], [4.39, 8.2, 38.43], [1.53, 8.2, 38.47], [2.86, 6.22, 37.04], [5.64, 0.12, 37.04], [0.08, 1.96, 37.04], [1.53, 8.2, 35.62], [4.39, 8.2, 35.66], [5.72, 6.22, 34.23], [2.78, 0.12, 34.23], [2.94, 1.96, 34.23], [4.39, 8.2, 32.83], [1.52, 8.2, 32.84], [2.85, 6.23, 31.44], [5.66, 0.11, 31.43], [0.06, 1.96, 31.43], [1.45, 8.14, 29.99], [4.32, 8.22, 30.08], [0.03, 6.22, 28.62], [2.87, 0.07, 28.63], [2.71, 1.94, 28.59], [1.7, 7.96, 27.09], [1.49, 4.09, 46.61], [0.06, 2.1, 45.6], [2.68, 4.21, 45.35], [3.02, 6.09, 45.42], [4.51, 4.07, 44.16], [1.55, 4.1, 43.94], [2.89, 2.11, 42.62], [5.65, 4.24, 42.69], [0.05, 6.08, 42.69], [1.53, 4.09, 41.24], [4.39, 4.09, 41.28], [5.72, 2.11, 39.85], [2.78, 4.24, 39.85], [2.94, 6.08, 39.85], [4.39, 4.09, 38.43], [1.53, 4.09, 38.47], [2.86, 2.11, 37.04], [5.64, 4.24, 37.04], [0.08, 6.08, 37.04], [1.53, 4.09, 35.62], [4.39, 4.09, 35.66], [5.72, 2.11, 34.23], [2.78, 4.24, 34.23], [2.94, 6.08, 34.23], [4.39, 4.08, 32.82], [1.52, 4.09, 32.84], [2.85, 2.11, 31.42], [5.66, 4.25, 31.43], [0.02, 6.08, 31.44], [1.49, 4.14, 29.97], [4.35, 4.07, 30.08], [0.02, 2.1, 28.7], [2.87, 4.29, 28.62], [3.04, 6.11, 28.61], [1.67, 4.33, 27.1]], "largest_force_eV_per_A": 0.048}, "notes_on_the_results": {"warnings": ["In the slab of BaTiO₃, the elements' potentials have shifted from the bulk's by amounts that differ by 0.51 eV, and their mean places its edges.", "BaTiO₃'s bare levels, and so the dipole, are those of its partly filled plane, and may be far from a real surface's. So may the line-up, where the crystals hardly bond.", "The joined cell has rearranged, moving an atom of O in LaInO₃ by 2.7 Å, and another search could end elsewhere."]}, "run_times": ["structure search with the learned potential PET-MAD and D3 (140 atoms): 408 s on 16 vCPUs (AMD EPYC).", "r²SCAN+rVV10 potentials and edges of a bulk crystal in our DFT code, 2 runs (5 to 20 atoms): 7 to 13 s each on 16 vCPUs (AMD EPYC, Intel Xeon).", "HSE06 band edges of a bulk crystal in our DFT code (20 atoms): 16 s on 60 vCPUs (AMD EPYC).", "HSE06 band edges of a bulk crystal in our DFT code (5 atoms): 14 s on 16 vCPUs (Intel Xeon).", "r²SCAN+rVV10 relaxation of a slab in our DFT code, 3 runs (70 to 140 atoms): 47 to 231 s each on 16 vCPUs (AMD EPYC).", "r²SCAN+rVV10 single point of a slab in our DFT code, 3 runs (70 to 140 atoms): 42 to 216 s each on 16 vCPUs (AMD EPYC, Intel Xeon)."]}